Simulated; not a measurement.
{"material": "P4₂/mnm PbO₂(100) on P4₃2₁2 ZnP₂(001)", "family": "junctions of semiconductors and insulators", "design": {"substrate": "ZnP2", "film": "PbO2", "fit": 1}, "method": "Our DFT code. r²SCAN+rVV10 with PAW at 480 eV and a dipole correction, on two stoichiometric slabs that meet at one interface, in vacuum. A metal's slab is about 12 Å thick, and another's about 18 to 22 Å, or less in the densest crystals. The learned potential PET-MAD, with D3, thins the strained film, relaxes each slab's far face, and searches the placings of a few stored endings. It moves a magnetic metal, and some other magnets, only as a whole, and those thin as a usual metal does. For up to three pairs of endings, DFT then relaxes up to 6 Å on each side of the interface, with the rest of the film rigid, and the same atoms of each slab alone. The values are those of the pair with the highest work of separation less the cost of its two cuts, which is the potential's less what the bare slabs gain in DFT. Band edges are the unstrained bulk crystals' in HSE06, plus spin–orbit shifts from r²SCAN in VASP where an element is as heavy as Cu (in a magnet, only with Se, Br, Te or I). They are lined up by the atoms' potentials in each slab's middle, and followed to the interface along any field there. Where a metal's carriers enter r²SCAN's own bands, they are read just behind the relaxed atoms. The crystals were relaxed once beforehand in VASP's r²SCAN+rVV10, and PET-MAD ranked their faces.", "check_against_measurements": {"summary": "The valence offsets were compared with published measurements on 103 pairs, whatever face was measured, and the conduction offsets on 40, many of them derived from measured gaps. They were 0.91 and 0.93 eV off (root mean square). Half of the valence offsets were within 0.38 eV, but 19 missed by over 1 eV, and the worst by 3.9 eV. Sorted afterwards, those with a face that is said to be made neutral by a partly filled plane, or with a warning of a field, did no better than predicting no change, and those with a gap of over 6 eV were about 1.2 eV off. The work and the dipole are unchecked. About a fifth of the library was added after this comparison: most of its magnets, ordered alloys and semimetals, every crystal of over 24 atoms, and those with Pr, Nd or a noble gas.", "properties": {"valence offset": {"bar": "missed, with a mean error in a change of 0.92 eV, against a bar of 0.35 and 1.76 for predicting no change", "least_change_taken_as_resolved": "0.95 eV"}, "conduction offset": {"bar": "missed, with a mean error in a change of 0.70 eV, against a bar of 0.35 and 1.42 for predicting no change", "least_change_taken_as_resolved": "0.95 eV"}}}, "no_result": "PbO₂ has no gap in HSE06 with spin–orbit coupling.", "run_times": ["r²SCAN+rVV10 potentials and edges of a bulk crystal in our DFT code, 2 runs (6 to 24 atoms): 7 to 19 s each on 16 vCPUs (AMD EPYC, Intel Xeon).", "HSE06 band edges of a bulk crystal in our DFT code (24 atoms): 18 s on 60 vCPUs (AMD EPYC).", "HSE06 band edges of a bulk crystal in our DFT code (6 atoms): 9 s on 16 vCPUs (AMD EPYC).", "structure search with the learned potential PET-MAD and D3 (129 atoms): 236 s on 16 vCPUs (Intel Xeon)."]}